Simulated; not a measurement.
{"material": "F-43m TiNiSn(110) on Fm-3m Li₂Te(111)", "family": "junctions of semiconductors and insulators", "design": {"substrate": "Li2Te", "film": "TiNiSn", "fit": 1}, "method": "One abrupt interface between two stoichiometric slabs in vacuum, at 0 K, with the film strained to the substrate. Indices are on the axes of each space group's standard setting. Each crystal was relaxed beforehand in r²SCAN+rVV10 in VASP. The learned potential PET-MAD ranked its faces and endings, and with D3 chose the arrangement, and but for magnetic metals and some other magnets set the film's thinning and inner displacements and each slab's far face, which DFT holds as they are. r²SCAN+rVV10 in our DFT code (PAW, 480 eV, dipole correction) relaxed up to 6 Å on each side of the interface, and the same atoms of each slab alone, for up to three pairs of endings. The values are those of the pair with the highest work of separation less the cost of its two cuts, which is the potential's less what the bare slabs gain in DFT. Band edges are those of the unstrained bulk crystals in HSE06, plus any spin–orbit shift from r²SCAN in VASP, lined up by the atoms' potentials in each slab's middle, and followed to the interface along any field there.", "check_against_measurements": {"summary": "The valence offsets were compared with published measurements on 103 pairs, whatever face was measured, and the conduction offsets on 40, many of them derived from measured gaps. They were 0.91 and 0.93 eV off (root mean square). Half of the valence offsets were within 0.38 eV, but 19 missed by over 1 eV, and the worst by 3.9 eV. Sorted afterwards, those with a face that is said to be made neutral by a partly filled plane, or with a warning of a field, did no better than predicting no change, and those with a gap of over 6 eV were about 1.2 eV off. The work and the dipole are unchecked. About a fifth of the library was added after this comparison: most of its magnets, ordered alloys and semimetals, every crystal of over 24 atoms, and those with Pr, Nd or a noble gas.", "properties": {"valence offset": {"bar": "missed, with a mean error in a change of 0.92 eV, against a bar of 0.35 and 1.76 for predicting no change", "least_change_taken_as_resolved": "0.95 eV"}, "conduction offset": {"bar": "missed, with a mean error in a change of 0.70 eV, against a bar of 0.35 and 1.42 for predicting no change", "least_change_taken_as_resolved": "0.95 eV"}}}, "known_limit": "Our DFT code often warns that a k-mesh, which is shifted off Γ, lacks the crystal's symmetry. For 107 bulk crystals with that warning, the HSE06 gaps were within 0.1 eV of VASP's. Its effect on the slabs is untested.", "warnings": ["Nothing tests how far the two crystals would react in time, or whether this interface could be grown. Other faces, endings or oxygen contents can give very different values."], "caution": "Some of these results are doubtful; see the notes after them.", "substrate": {"formula": "Li2Te", "space_group": "Fm-3m", "lattice_lengths_A": [6.484, 6.484, 6.484], "face": "(111)", "cells_in_the_ending": 1, "outer_planes_before_relaxing": "Li, Te at 0.9 Å, Li at 1.9 Å", "on_the_relaxed_bare_face": "each element's outermost atom lies at a depth of 0.0 Å for Li and 0.7 Å for Te", "hse06_gap_eV": 2.92, "r2scan_rvv10_gap_without_spin_orbit_coupling_eV": 2.86, "spin_orbit_coupling_included": true, "bare_ionisation_energy_eV": 4.59, "bare_electron_affinity_eV": 1.67}, "film": {"formula": "TiNiSn", "space_group": "F-43m", "lattice_lengths_A": [5.893, 5.893, 5.893], "face": "(110)", "cells_in_the_ending": 1, "outer_planes_before_relaxing": "TiNiSn, TiNiSn at 2.1 Å", "on_the_relaxed_bare_face": "each element's outermost atom lies at a depth of 0.0 Å for Sn, 0.4 Å for Ti and 0.4 Å for Ni", "note": "The lattice lengths are the unstrained crystal's, and the bare levels the strained film's.", "hse06_gap_eV": 0.6, "r2scan_rvv10_gap_without_spin_orbit_coupling_eV": 0.54, "spin_orbit_coupling_included": true, "bare_ionisation_energy_eV": 4.92, "bare_electron_affinity_eV": 4.33}, "fit": "4 cells of TiNiSn(110) on 5 of Li₂Te(111), with [1-10] along [1-21], in 91.0 Å² and 207 atoms; the film is strained by −2.8% and −4.7% in the plane and +3.0% along its normal", "values": {"valence_offset_eV": 1.49, "conduction_offset_eV": -0.83, "work_of_separation_J_per_m2": 0.8, "shortest_distance_across_A": 2.42, "interface_dipole_eV": 1.82, "alignment": "straddling (type I), with the lower conduction edge in TiNiSn and the higher valence edge in TiNiSn"}, "standard_errors": {}, "definitions": {"valence_offset_eV": "The film's valence edge less the substrate's.", "conduction_offset_eV": "The film's conduction edge less the substrate's.", "work_of_separation_J_per_m2": "The energy to part the interface into two relaxed slabs, with the film still strained.", "shortest_distance_across_A": "The shortest distance between an atom of the substrate and one of the film.", "interface_dipole_eV": "How far joining raises the film's levels against the substrate's, from where a common vacuum level puts them."}, "search": ["the learned potential PET-MAD, with D3's dispersion, relaxed 32 placings, and has a work of separation of 0.90 J/m² for this one", "Li₂Te ends, before relaxing and in one cell of its face, in Li, Te at 0.9 Å, Li at 1.9 Å", "TiNiSn ends, before relaxing and in one cell of its face, in TiNiSn, TiNiSn at 2.1 Å"], "other_endings": [], "bonding": "shortest distance across 2.42 Å (Ni–Li, the film's atom first); contacts within 1.17 times their covalent radii and 0.7 Å of both atoms' shortest: Ni–Li 4.4 per nm² at 2.42–2.85 Å, Sn–Li 6.6 per nm² at 2.70–3.05 Å, Ni–Te 2.2 per nm² at 2.73–2.82 Å, Ti–Te 4.4 per nm² at 2.94–3.26 Å, Ti–Li 4.4 per nm² at 3.04–3.14 Å, Sn–Te 1.1 per nm² at 3.20 Å", "structure": {"cell_A": [[0.0, 7.941, 0.0], [-11.462, -3.971, 0.0], [0.0, 0.0, 53.76]], "symbols": "Li Te Li Li Te Li Li Te Li Li Te Li Li Te Li Li Te Li Li Te Li Li Te Li Li Te Li Li Te Li Li Te Li Li Te Li Li Te Li Li Te Li Li Te Li Li Te Li Li Te Li Li Te Li Li Te Li Li Te Li Li Te Li Li Te Li Li Te Li Li Te Li Li Te Li Ti Ni Sn Ti Ni Sn Ti Ni Sn Ti Ni Sn Ti Ni Sn Ti Ni Sn Ti Ni Sn Ti Ni Sn Ti Ni Sn Ti Ni Sn Ti Ni Sn Ti Ni Sn Ti Ni Sn Ti Ni Sn Ti Ni Sn Ti Ni Sn Ti Ni Sn Ti Ni Sn Ti Ni Sn Ti Ni Sn Ti Ni Sn Ti Ni Sn Ti Ni Sn Ti Ni Sn Ti Ni Sn Ti Ni Sn Ti Ni Sn Ti Ni Sn Ti Ni Sn Ti Ni Sn Ti Ni Sn Ti Ni Sn Ti Ni Sn Ti Ni Sn Ti Ni Sn Ti Ni Sn Ti Ni Sn Ti Ni Sn Ti Ni Sn Ti Ni Sn Ti Ni Sn Ti Ni Sn Ti Ni Sn Ti Ni Sn", "substrate_atoms": 75, "positions_from_the_learned_potential_A": [[-6.87, 1.33, 6.75], [-9.16, 2.65, 7.42], [-11.45, -3.97, 8.38], [-9.17, 2.65, 10.23], [-11.46, 3.97, 11.17], [-6.88, 1.32, 12.1], [-11.46, 3.97, 13.97], [-6.88, 1.32, 14.91], [-9.17, 2.65, 15.84], [-6.88, 1.32, 17.72], [-9.16, 2.66, 18.83], [-11.45, -3.96, 19.56], [-9.12, 2.71, 21.78], [-9.36, -0.04, 22.46], [-6.95, 1.27, 23.2], [-2.29, 1.33, 6.75], [-4.58, 2.65, 7.42], [-6.87, 3.98, 8.38], [-4.59, 2.65, 10.23], [-6.88, 3.97, 11.17], [-2.29, 1.32, 12.1], [-6.88, 3.97, 13.97], [-2.29, 1.32, 14.91], [-4.58, 2.65, 15.84], [-2.29, 1.32, 17.72], [-4.64, 2.62, 18.6], [-6.84, 4.0, 19.63], [-4.5, 2.63, 21.36], [-4.64, -0.05, 22.41], [-2.46, 1.48, 23.14], [-4.58, 5.3, 6.75], [-6.87, -1.32, 7.42], [-9.16, 0.0, 8.38], [-6.88, -1.32, 10.23], [-9.17, -0.0, 11.17], [-4.58, 5.29, 12.1], [-9.17, -0.0, 13.97], [-4.58, 5.29, 14.91], [-6.88, -1.32, 15.84], [-4.58, 5.29, 17.72], [-6.9, -1.33, 18.69], [-9.21, -0.01, 19.62], [-6.9, -1.32, 21.49], [-6.44, 4.11, 22.63], [-3.84, 5.12, 23.56], [-9.16, -2.64, 6.75], [-11.46, -1.32, 7.42], [-2.29, 3.98, 8.38], [-0.0, 2.65, 10.23], [-2.29, 3.97, 11.17], [-9.17, -2.65, 12.1], [-2.29, 3.97, 13.97], [-9.17, -2.65, 14.91], [-11.46, -1.32, 15.84], [-9.17, -2.65, 17.72], [-11.42, -1.36, 18.58], [-2.3, 3.97, 19.2], [-11.44, -1.35, 21.34], [-11.43, -3.78, 22.76], [-8.88, -2.79, 23.56], [-11.46, 1.33, 6.75], [-2.29, 6.62, 7.42], [-4.58, 0.0, 8.38], [-2.29, 6.62, 10.23], [-4.58, -0.0, 11.17], [-0.0, 5.29, 12.1], [-4.58, -0.0, 13.97], [-11.46, 1.32, 14.91], [-2.29, 6.62, 15.84], [-11.46, 1.32, 17.72], [-2.28, 6.68, 18.61], [-4.63, -0.02, 19.56], [-2.35, 6.64, 21.37], [-2.22, 3.96, 21.79], [-0.29, 5.25, 23.08], [-5.27, 3.09, 46.68], [-0.95, 1.1, 46.67], [-2.48, 3.08, 47.01], [-2.32, 1.1, 44.69], [-3.73, 3.08, 44.66], [-5.22, 1.1, 44.61], [-5.17, 3.08, 42.49], [-0.86, 1.1, 42.5], [-2.35, 3.08, 42.52], [-2.31, 1.1, 40.37], [-3.72, 3.08, 40.37], [-5.22, 1.1, 40.37], [-5.17, 3.08, 38.23], [-0.86, 1.1, 38.23], [-2.35, 3.08, 38.23], [-2.31, 1.1, 36.08], [-3.72, 3.08, 36.08], [-5.22, 1.1, 36.08], [-5.17, 3.08, 33.94], [-0.86, 1.1, 33.94], [-2.35, 3.08, 33.94], [-2.31, 1.1, 31.79], [-3.72, 3.08, 31.79], [-5.22, 1.1, 31.79], [-5.17, 3.11, 29.65], [-0.85, 1.1, 29.63], [-2.35, 3.07, 29.65], [-2.3, 1.1, 27.44], [-3.73, 3.1, 27.52], [-5.17, 1.09, 27.62], [-5.23, 3.01, 25.43], [-0.81, 1.12, 25.22], [-2.39, 3.14, 25.31], [-11.0, -0.89, 46.68], [-6.68, 5.07, 46.67], [-8.21, -0.89, 47.01], [-8.05, 5.07, 44.69], [-9.46, -0.89, 44.66], [-10.95, -2.87, 44.61], [-10.91, -0.89, 42.49], [-6.59, 5.07, 42.5], [-8.08, -0.89, 42.52], [-8.04, 5.07, 40.37], [-9.45, -0.89, 40.37], [-10.95, -2.87, 40.37], [-10.91, -0.89, 38.23], [-6.59, 5.07, 38.23], [-8.08, -0.89, 38.23], [-8.04, 5.07, 36.08], [-9.45, -0.89, 36.08], [-10.95, -2.87, 36.08], [-10.91, -0.89, 33.94], [-6.59, 5.07, 33.94], [-8.08, -0.89, 33.94], [-8.04, 5.07, 31.79], [-9.45, -0.89, 31.79], [-10.95, -2.87, 31.79], [-10.9, -0.9, 29.66], [-6.58, 5.07, 29.62], [-8.08, -0.9, 29.64], [-8.04, 5.03, 27.48], [-9.45, -0.9, 27.5], [-10.96, -2.85, 27.45], [-10.9, -0.77, 25.33], [-6.56, 5.03, 25.2], [-8.0, -0.87, 25.42], [-5.27, -0.89, 46.68], [-0.95, 5.07, 46.67], [-2.48, 7.05, 47.01], [-2.32, 5.07, 44.69], [-3.73, -0.89, 44.66], [-5.22, 5.07, 44.61], [-5.17, -0.89, 42.49], [-0.86, 5.07, 42.5], [-2.35, 7.05, 42.52], [-2.31, 5.07, 40.37], [-3.72, -0.89, 40.37], [-5.22, 5.07, 40.37], [-5.17, -0.89, 38.23], [-0.86, 5.07, 38.23], [-2.35, 7.05, 38.23], [-2.31, 5.07, 36.08], [-3.72, -0.89, 36.08], [-5.22, 5.07, 36.08], [-5.17, -0.89, 33.94], [-0.86, 5.07, 33.94], [-2.35, 7.05, 33.94], [-2.31, 5.07, 31.79], [-3.72, -0.89, 31.79], [-5.22, 5.07, 31.79], [-5.17, -0.91, 29.67], [-0.86, 5.07, 29.69], [-2.35, 7.06, 29.65], [-2.31, 5.06, 27.53], [-3.71, -0.89, 27.52], [-5.23, 5.1, 27.42], [-5.17, -0.73, 25.29], [-0.81, 5.07, 25.53], [-2.38, 7.01, 25.33], [-11.0, 3.09, 46.68], [-6.68, 1.1, 46.67], [-8.21, 3.08, 47.01], [-8.05, 1.1, 44.69], [-9.46, 3.08, 44.66], [-10.95, 1.1, 44.61], [-10.91, 3.08, 42.49], [-6.59, 1.1, 42.5], [-8.08, 3.08, 42.52], [-8.04, 1.1, 40.37], [-9.45, 3.08, 40.37], [-10.95, 1.1, 40.37], [-10.91, 3.08, 38.23], [-6.59, 1.1, 38.23], [-8.08, 3.08, 38.23], [-8.04, 1.1, 36.08], [-9.45, 3.08, 36.08], [-10.95, 1.1, 36.08], [-10.91, 3.08, 33.94], [-6.59, 1.1, 33.94], [-8.08, 3.08, 33.94], [-8.04, 1.1, 31.79], [-9.45, 3.08, 31.79], [-10.95, 1.1, 31.79], [-10.91, 3.1, 29.67], [-6.6, 1.09, 29.69], [-8.08, 3.09, 29.68], [-8.04, 1.12, 27.56], [-9.47, 3.1, 27.57], [-10.92, 1.09, 27.6], [-10.94, 3.04, 25.43], [-6.56, 1.13, 25.61], [-8.2, 3.01, 25.35]], "relaxed_positions_A": [[-6.87, 1.33, 6.75], [-9.16, 2.65, 7.42], [-11.45, -3.97, 8.38], [-9.17, 2.65, 10.23], [-11.46, 3.97, 11.17], [-6.88, 1.32, 12.1], [-11.46, 3.97, 13.97], [-6.88, 1.32, 14.91], [-9.17, 2.65, 15.84], [-6.88, 1.32, 17.72], [-9.15, 2.65, 18.84], [-11.44, -3.97, 19.61], [-9.12, 2.7, 21.94], [-9.34, -0.11, 22.57], [-6.87, 1.27, 23.21], [-2.29, 1.33, 6.75], [-4.58, 2.65, 7.42], [-6.87, 3.98, 8.38], [-4.59, 2.65, 10.23], [-6.88, 3.97, 11.17], [-2.29, 1.32, 12.1], [-6.88, 3.97, 13.97], [-2.29, 1.32, 14.91], [-4.58, 2.65, 15.84], [-2.29, 1.32, 17.72], [-4.63, 2.62, 18.6], [-6.82, 3.99, 19.67], [-4.47, 2.63, 21.38], [-4.6, -0.06, 22.42], [-2.46, 1.5, 23.16], [-4.58, 5.3, 6.75], [-6.87, -1.32, 7.42], [-9.16, 0.0, 8.38], [-6.88, -1.32, 10.23], [-9.17, 0.0, 11.17], [-4.58, 5.29, 12.1], [-9.17, 0.0, 13.97], [-4.58, 5.29, 14.91], [-6.88, -1.32, 15.84], [-4.58, 5.29, 17.72], [-6.9, -1.33, 18.7], [-9.2, -0.01, 19.64], [-6.87, -1.35, 21.56], [-6.42, 4.09, 22.66], [-3.81, 5.03, 23.59], [-9.16, -2.64, 6.75], [-11.46, -1.32, 7.42], [-2.29, 3.98, 8.38], [-0.0, 2.65, 10.23], [-2.29, 3.97, 11.17], [-9.17, -2.65, 12.1], [-2.29, 3.97, 13.97], [-9.17, -2.65, 14.91], [-11.46, -1.32, 15.84], [-9.17, -2.65, 17.72], [-11.41, -1.36, 18.58], [-2.29, 3.98, 19.19], [-11.43, -1.37, 21.36], [-11.45, -3.78, 22.74], [-8.91, -2.87, 23.59], [-11.46, 1.33, 6.75], [-2.29, 6.62, 7.42], [-4.58, 0.0, 8.38], [-2.29, 6.62, 10.23], [-4.58, 0.0, 11.17], [0.0, 5.29, 12.1], [-4.58, 0.0, 13.97], [-11.46, 1.32, 14.91], [-2.29, 6.62, 15.84], [-11.46, 1.32, 17.72], [-2.28, 6.69, 18.6], [-4.61, -0.02, 19.59], [-2.35, 6.64, 21.39], [-2.19, 3.97, 21.77], [-0.26, 5.25, 23.08], [-5.3, 3.09, 46.67], [-0.97, 1.11, 46.66], [-2.5, 3.09, 47.0], [-2.35, 1.11, 44.69], [-3.75, 3.09, 44.65], [-5.24, 1.1, 44.61], [-5.2, 3.09, 42.49], [-0.88, 1.1, 42.49], [-2.38, 3.09, 42.52], [-2.33, 1.1, 40.37], [-3.74, 3.09, 40.37], [-5.24, 1.1, 40.37], [-5.2, 3.09, 38.22], [-0.88, 1.1, 38.22], [-2.37, 3.09, 38.22], [-2.33, 1.1, 36.08], [-3.74, 3.09, 36.08], [-5.24, 1.1, 36.08], [-5.2, 3.09, 33.93], [-0.88, 1.1, 33.93], [-2.37, 3.09, 33.93], [-2.33, 1.1, 31.78], [-3.74, 3.09, 31.78], [-5.24, 1.1, 31.78], [-5.21, 3.11, 29.65], [-0.86, 1.11, 29.62], [-2.38, 3.08, 29.65], [-2.31, 1.12, 27.44], [-3.77, 3.1, 27.53], [-5.19, 1.09, 27.62], [-5.24, 3.03, 25.48], [-0.84, 1.13, 25.26], [-2.46, 3.13, 25.3], [-11.03, -0.88, 46.67], [-6.7, 5.08, 46.66], [-8.23, -0.88, 47.0], [-8.08, 5.08, 44.69], [-9.48, -0.88, 44.65], [-10.97, -2.87, 44.61], [-10.93, -0.88, 42.49], [-6.61, 5.07, 42.49], [-8.11, -0.88, 42.52], [-8.06, 5.07, 40.37], [-9.48, -0.88, 40.37], [-10.97, -2.87, 40.37], [-10.93, -0.88, 38.22], [-6.61, 5.07, 38.22], [-8.1, -0.88, 38.22], [-8.06, 5.07, 36.08], [-9.48, -0.88, 36.08], [-10.97, -2.87, 36.08], [-10.93, -0.88, 33.93], [-6.61, 5.07, 33.93], [-8.1, -0.88, 33.93], [-8.06, 5.07, 31.78], [-9.48, -0.88, 31.78], [-10.97, -2.87, 31.78], [-10.93, -0.89, 29.64], [-6.6, 5.07, 29.62], [-8.12, -0.9, 29.61], [-8.06, 5.02, 27.42], [-9.47, -0.88, 27.42], [-10.97, -2.85, 27.45], [-10.96, -0.79, 25.32], [-6.57, 5.04, 25.21], [-7.97, -0.84, 25.37], [-5.3, -0.88, 46.67], [-0.97, 5.08, 46.66], [-2.5, 7.06, 47.0], [-2.35, 5.08, 44.69], [-3.75, -0.88, 44.65], [-5.24, 5.07, 44.61], [-5.2, -0.88, 42.49], [-0.88, 5.07, 42.49], [-2.38, 7.06, 42.52], [-2.33, 5.07, 40.37], [-3.74, -0.88, 40.37], [-5.24, 5.07, 40.37], [-5.2, -0.88, 38.22], [-0.88, 5.07, 38.22], [-2.37, 7.06, 38.22], [-2.33, 5.07, 36.08], [-3.74, -0.88, 36.08], [-5.24, 5.07, 36.08], [-5.2, -0.88, 33.93], [-0.88, 5.07, 33.93], [-2.37, 7.06, 33.93], [-2.33, 5.07, 31.78], [-3.74, -0.88, 31.78], [-5.24, 5.07, 31.78], [-5.2, -0.9, 29.66], [-0.88, 5.07, 29.67], [-2.37, 7.07, 29.64], [-2.33, 5.05, 27.53], [-3.74, -0.89, 27.51], [-5.25, 5.11, 27.44], [-5.16, -0.75, 25.31], [-0.83, 5.06, 25.5], [-2.34, 7.02, 25.38], [-11.03, 3.09, 46.67], [-6.7, 1.11, 46.66], [-8.23, 3.09, 47.0], [-8.08, 1.11, 44.69], [-9.48, 3.09, 44.65], [-10.97, 1.1, 44.61], [-10.93, 3.09, 42.49], [-6.61, 1.1, 42.49], [-8.11, 3.09, 42.52], [-8.06, 1.1, 40.37], [-9.48, 3.09, 40.37], [-10.97, 1.1, 40.37], [-10.93, 3.09, 38.22], [-6.61, 1.1, 38.22], [-8.1, 3.09, 38.22], [-8.06, 1.1, 36.08], [-9.48, 3.09, 36.08], [-10.97, 1.1, 36.08], [-10.93, 3.09, 33.93], [-6.61, 1.1, 33.93], [-8.1, 3.09, 33.93], [-8.06, 1.1, 31.78], [-9.48, 3.09, 31.78], [-10.97, 1.1, 31.78], [-10.94, 3.1, 29.65], [-6.63, 1.1, 29.68], [-8.11, 3.11, 29.66], [-8.05, 1.14, 27.54], [-9.5, 3.1, 27.55], [-10.94, 1.1, 27.57], [-10.94, 3.05, 25.41], [-6.55, 1.12, 25.6], [-8.2, 3.0, 25.32]], "largest_force_eV_per_A": 0.043}, "notes_on_the_results": {"warnings": ["In the slab of TiNiSn, the elements' potentials have shifted from the bulk's by amounts that differ by 0.31 eV, and their mean places its edges.", "Alone, the slab of TiNiSn has states deep in its gap, as a face that isn't fully reconstructed does. Its bare levels, the dipole and the work may therefore be far from a real surface's, and so may the line-up where the crystals hardly bond.", "The joined cell has next to no gap in r²SCAN, so the offsets depend on how the states there are filled."]}, "run_times": ["structure search with the learned potential PET-MAD and D3 (207 atoms): 220 s on 16 vCPUs (AMD EPYC).", "r²SCAN+rVV10 potentials and edges of a bulk crystal in our DFT code, 2 runs (3 atoms): 5 to 7 s each on 16 vCPUs (AMD EPYC).", "HSE06 band edges of a bulk crystal in our DFT code, 2 runs (3 atoms): 6 to 9 s each on 16 vCPUs (Intel Xeon).", "r²SCAN+rVV10 relaxation of a slab in our DFT code, 3 runs (75 to 207 atoms): 31 to 1,353 s each on 16 vCPUs (Intel Xeon).", "r²SCAN+rVV10 single point of a slab in our DFT code, 3 runs (75 to 207 atoms): 112 to 846 s each on 16 vCPUs (Intel Xeon)."]}